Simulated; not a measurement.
{"title": "Cl dissolved in Ru₂Al₃, between its sites and at its vacancies", "series": ["Cl in intermetallic compounds, at vacancies", "Cl in intermetallic compounds, between the sites", "Light impurities in Ru₂Al₃, at Al vacancies", "Light impurities in Ru₂Al₃, at Ru vacancies", "Light impurities in Ru₂Al₃, between the sites"], "method": "Plane-wave PAW DFT in VASP 6.6.1, in a neutral periodic cell of the ideal crystal, of fixed size, with no spin–orbit coupling. The supercells have no spin, though PBEsol tested the guest's main structures for a moment. The learned potentials PET-MAD-S 1.6 and PET-OMat-S 1.0 proposed structures and shaped the optimiser's steps, and give none of the values. r²SCAN relaxed them with quicker settings: a coarse 2×2×2 k-mesh, a smearing of 0.2 eV, a cutoff of 400 eV, and softer PAW datasets, some with fewer semicore shells. Those also gave the guest's force constants, by central differences with the host held still. Its final energies are single points at 500 eV, with the recommended or harder datasets, on a 5×5×5 mesh in the coarse mesh's density (Harris's energy), extrapolated from a smearing of 0.1 eV to none. For those each structure was given any symmetry that it had within 0.1 Å, and stretched to those datasets' lattice, which was relaxed at 800 eV. r²SCAN+rVV10, PBEsol and RPBE gave single points at those structures on the coarse mesh, stretched to each one's own lattice (for r²SCAN+rVV10 only to first order, by the pressure), and take r²SCAN's correction for the mesh and its force constants. Each relaxed its own gases and elements.", "search": "Each potential relaxed the guest from starts all over the crystal and within 2.8 Å of each vacancy, and shook the lowest forms. Forms with a neighbour of another element in the vacancy, and the guest at that neighbour's site, were also sought. r²SCAN screened the unlike low ones by single points, and relaxed the likeliest. A lower form can be missed, and the guest meets no other defect or guest. Twenty random cases were searched again, harder and from another seed but with the same potentials. They gave no lower interstitial, and one trap that was 0.04 eV lower. ", "definitions": "A solution energy is that of putting one guest atom in the crystal, in the lowest form found, and is positive where that costs energy. It's static unless it has the zero-point energies, of the guest and the gas alone. At a vacancy the guest may take the empty site or lie beside it, and the removed atom joins its own pure element (face-centred cubic Al; hexagonal close-packed Ru), so those energies are lower in a crystal that is poor in that element, and the sites are not for one equilibrium. A binding energy is that gained when an interstitial guest meets a vacancy that is already there. A solubility is the guests per host atom in equilibrium with 1 bar of each named gas, for an ideal gas and guests that don't meet. Above about −2 it only says how far the guest's activity must fall for the solution to be dilute, and any compound that the guest forms with the host would cap it. Values at a temperature count the guest's own harmonic vibrations and its equivalent places, but not the host's vibrations, expansion, melting or changes of phase, which can be worth a decade or two. A relaxation volume is the defect's swelling of the crystal at a fixed shape: the rise in the cell's pressure times its volume, over the bulk modulus for an even scaling of the perfect crystal. A free crystal's can differ much where the crystal is anisotropic or its atoms shift under pressure, and a small one even in sign. The strain energy is roughly what the even swelling would release, and hasn't been taken off.", "known_errors": "We found no sound measurement for this sort of guest and host, so these values are unchecked. In tests, a still finer mesh moved solution and binding energies by up to 0.07 eV (6%) in eight cases, harder datasets at 600 eV by up to 0.04 eV (1%) in six, and a self-consistent density moved five solution energies by up to 0.03 eV (1%). Seventeen metals' vacancies were within 3% of a second program's. The fine mesh's own correction can be 0.6 eV (20 to 60%), so the other methods, which borrow it, aren't wholly independent. The cell's size wasn't tested. Relaxation volumes come from the coarse mesh, and were up to 12% off for five interstitials, and probably about 20% for copper's vacancy, though one doubtful test gave 50%.", "host": {"name": "Ru₂Al₃", "structure": "Os₂Al₃ type", "space_group": "I4/mmm (139)", "r²SCAN lattice constants, Å": [3.077, 3.077, 14.277], "r²SCAN bulk modulus, under a uniform stretch with no relaxation, GPa": 199, "supercell": "125 sites, about 13 Å or more from their images", "formation energy, eV per atom": {"r²SCAN": -0.78, "r²SCAN+rVV10": -0.76, "PBEsol": -0.67, "RPBE": -0.68}, "r²SCAN mean Bader charges, e": {"Ru": -2.85, "Al": 1.9}}, "forms": {"as an interstitial": {"solution energy, eV": {"from Cl₂ gas": {"static": {"r²SCAN": 4.22, "r²SCAN+rVV10": 4.08, "PBEsol": 3.85, "RPBE": 4.43}, "with zero-point energies": {"r²SCAN": 4.27, "r²SCAN+rVV10": 4.13, "PBEsol": 3.9, "RPBE": 4.48}}, "from HCl, leaving H₂": {"static": {"r²SCAN": 5.2, "r²SCAN+rVV10": 5.04, "PBEsol": 4.79, "RPBE": 5.34}, "with zero-point energies": {"r²SCAN": 5.22, "r²SCAN+rVV10": 5.06, "PBEsol": 4.81, "RPBE": 5.36}}}, "agreement": "r²SCAN, r²SCAN+rVV10, PBEsol and RPBE put the static solution energy from Cl₂ gas from 3.85 to 4.43 eV, a spread of 14% of r²SCAN's value.", "log₁₀ of the solubility in this form": {"under Cl₂": {"100 °C": {"r²SCAN": -62.9, "r²SCAN+rVV10": -61.0, "PBEsol": -57.9, "RPBE": -65.7}, "400 °C": {"r²SCAN": -37.3, "r²SCAN+rVV10": -36.2, "PBEsol": -34.5, "RPBE": -38.8}, "800 °C": {"r²SCAN": -25.3, "r²SCAN+rVV10": -24.7, "PBEsol": -23.6, "RPBE": -26.3}}, "under HCl and H₂": {"100 °C": {"r²SCAN": -76.2, "r²SCAN+rVV10": -74.2, "PBEsol": -70.7, "RPBE": -78.2}, "400 °C": {"r²SCAN": -44.9, "r²SCAN+rVV10": -43.7, "PBEsol": -41.8, "RPBE": -45.9}, "800 °C": {"r²SCAN": -30.2, "r²SCAN+rVV10": -29.5, "PBEsol": -28.3, "RPBE": -30.9}}}, "r²SCAN's lowest form": {"form": "The guest lies 1.54 Å from the nearest site, which is one of Al.", "guest's nearest atoms' distances, Å": {"Al": [2.17, 2.17], "Ru": [2.27, 2.27, 2.27, 2.27]}, "guest's Bader charge, e": -1.02, "guest's Bader volume, Å³": 13.9, "quanta of the guest's vibrations, meV": [43, 45, 48], "relaxation volume, Å³": 21.6, "strain energy of the fixed cell, eV": 0.17, "atoms around the guest (x y z from it, Å)": "Al 0.00 2.17 0.00; Al 0.00 -2.17 0.00; Ru -1.58 0.00 -1.63; Ru 1.58 0.00 -1.63; Ru -1.58 0.00 1.63; Ru 1.58 0.00 1.63; Al 0.00 1.63 -2.84; Al 0.00 -1.63 -2.84; Al 0.00 1.63 2.84; Al 0.00 -1.63 2.84; Al -3.10 1.60 0.00; Al 3.10 1.60 0.00; Al -3.10 -1.60 0.00; Al 3.10 -1.60 0.00"}}, "at the Al vacancy": {"site": "Al has 2 kinds of site, and its lowest vacancy found is on the Wyckoff site 4e with or without the guest.", "lone vacancy's formation energy, eV": {"r²SCAN": 3.29, "r²SCAN+rVV10": 3.36, "PBEsol": 3.15, "RPBE": 2.9}, "solution energy, with the making of the vacancy, eV": {"from Cl₂ gas": {"static": {"r²SCAN": 2.95, "r²SCAN+rVV10": 2.75, "PBEsol": 2.3, "RPBE": 3.05}, "with zero-point energies": {"r²SCAN": 2.99, "r²SCAN+rVV10": 2.79, "PBEsol": 2.34, "RPBE": 3.09}}, "from HCl, leaving H₂": {"static": {"r²SCAN": 3.92, "r²SCAN+rVV10": 3.71, "PBEsol": 3.24, "RPBE": 3.96}, "with zero-point energies": {"r²SCAN": 3.93, "r²SCAN+rVV10": 3.72, "PBEsol": 3.24, "RPBE": 3.97}}}, "binding energy, eV": {"static": {"r²SCAN": 4.56, "r²SCAN+rVV10": 4.69, "PBEsol": 4.7, "RPBE": 4.28}, "with zero-point energies": {"r²SCAN": 4.58, "r²SCAN+rVV10": 4.7, "PBEsol": 4.72, "RPBE": 4.29}}, "agreement": "r²SCAN, r²SCAN+rVV10, PBEsol and RPBE put the static binding energy from 4.28 to 4.70 eV, a spread of 9% of r²SCAN's value.", "log₁₀ of the vacancies per host atom that would trap half of the guests": {"100 °C": {"r²SCAN": -62.3, "r²SCAN+rVV10": -63.9, "PBEsol": -64.2, "RPBE": -58.5}, "400 °C": {"r²SCAN": -34.8, "r²SCAN+rVV10": -35.7, "PBEsol": -35.9, "RPBE": -32.7}, "800 °C": {"r²SCAN": -22.1, "r²SCAN+rVV10": -22.6, "PBEsol": -22.7, "RPBE": -20.7}}, "in r²SCAN": {"form": "The guest is on a site of Al, 0.25 Å from its centre.", "guest's nearest atoms' distances, Å": {"Ru": [2.33, 2.33, 2.33, 2.33], "Al": [2.7, 2.86, 2.86, 2.86, 2.86]}, "guest's Bader charge, e": -0.69, "guest's Bader volume, Å³": 14.2, "quanta of the guest's vibrations, meV": [36, 39, 39], "relaxation volume, Å³": 2.6, "strain energy of the fixed cell, eV": 0.0, "atoms around the guest (x y z from it, Å)": "Ru 1.49 -1.49 0.97; Ru -1.49 -1.49 0.97; Ru 1.49 1.49 0.97; Ru -1.49 1.49 0.97; Al 0.00 0.00 2.70; Al -1.54 1.54 -1.86; Al 1.54 1.54 -1.86; Al -1.54 -1.54 -1.86; Al 1.54 -1.54 -1.86; Al 3.15 0.00 -0.28; Al -3.15 0.00 -0.28; Al 0.00 -3.15 -0.28; Al 0.00 3.15 -0.28; Ru 0.00 0.00 -3.22"}}, "at the Ru vacancy": {"lone vacancy's formation energy, eV": {"r²SCAN": 2.67, "r²SCAN+rVV10": 2.72, "PBEsol": 2.42, "RPBE": 2.34}, "solution energy, with the making of the vacancy, eV": {"from Cl₂ gas": {"static": {"r²SCAN": 3.87, "r²SCAN+rVV10": 3.66, "PBEsol": 3.2, "RPBE": 4.0}, "with zero-point energies": {"r²SCAN": 3.91, "r²SCAN+rVV10": 3.7, "PBEsol": 3.24, "RPBE": 4.04}}, "from HCl, leaving H₂": {"static": {"r²SCAN": 4.84, "r²SCAN+rVV10": 4.63, "PBEsol": 4.14, "RPBE": 4.91}, "with zero-point energies": {"r²SCAN": 4.85, "r²SCAN+rVV10": 4.64, "PBEsol": 4.14, "RPBE": 4.92}}}, "binding energy, eV": {"static": {"r²SCAN": 3.02, "r²SCAN+rVV10": 3.14, "PBEsol": 3.07, "RPBE": 2.76}, "with zero-point energies": {"r²SCAN": 3.03, "r²SCAN+rVV10": 3.15, "PBEsol": 3.09, "RPBE": 2.78}}, "agreement": "r²SCAN, r²SCAN+rVV10, PBEsol and RPBE put the static binding energy from 2.76 to 3.14 eV, a spread of 13% of r²SCAN's value.", "log₁₀ of the vacancies per host atom that would trap half of the guests": {"100 °C": {"r²SCAN": -41.5, "r²SCAN+rVV10": -43.1, "PBEsol": -42.2, "RPBE": -38.0}, "400 °C": {"r²SCAN": -23.3, "r²SCAN+rVV10": -24.1, "PBEsol": -23.7, "RPBE": -21.3}, "800 °C": {"r²SCAN": -14.8, "r²SCAN+rVV10": -15.4, "PBEsol": -15.1, "RPBE": -13.6}}, "in r²SCAN": {"form": "The guest is on a site of Al, 0.22 Å from its centre. An atom of Al (3.3 Å from the guest) stands on a site of Ru.", "guest's nearest atoms' distances, Å": {"Ru": [2.33, 2.33, 2.33, 2.33], "Al": [2.7, 2.88, 2.88, 2.88, 2.88]}, "guest's Bader charge, e": -0.7, "guest's Bader volume, Å³": 14.6, "quanta of the guest's vibrations, meV": [36, 39, 39], "relaxation volume, Å³": 6.2, "strain energy of the fixed cell, eV": 0.01, "atoms around the guest (x y z from it, Å)": "Ru -1.49 1.49 0.99; Ru 1.49 1.49 0.99; Ru -1.49 -1.49 0.99; Ru 1.49 -1.49 0.99; Al 0.00 0.00 2.70; Al 1.61 -1.61 -1.76; Al -1.61 -1.61 -1.76; Al 1.61 1.61 -1.76; Al -1.61 1.61 -1.76; Al 0.00 3.15 -0.24; Al -3.15 0.00 -0.24; Al 3.15 0.00 -0.24; Al 0.00 -3.15 -0.24; Al 0.00 0.00 -3.31"}}}, "run_times": ["a perfect crystal, relaxed in r²SCAN in VASP, 4 runs (1 to 5 atoms): 50 to 1,360 s each on 32 vCPUs (AMD EPYC).", "a perfect crystal, relaxed in PBEsol in VASP, 3 runs (1 to 5 atoms): 27 to 375 s each on 32 vCPUs (AMD EPYC).", "a perfect crystal, relaxed in RPBE in VASP, 3 runs (1 to 5 atoms): 27 to 685 s each on 32 vCPUs (AMD EPYC).", "a perfect crystal, relaxed in r²SCAN+rVV10 in VASP, 3 runs (1 to 5 atoms): 52 to 811 s each on 32 vCPUs (AMD EPYC, Intel Xeon).", "a reference gas, relaxed in r²SCAN in VASP, with its vibrations, 3 runs (2 atoms): 197 to 272 s each on 16 vCPUs (AMD EPYC).", "a reference gas, relaxed in PBEsol in VASP, with its vibrations, 3 runs (2 atoms): 118 to 195 s each on 16 vCPUs (AMD EPYC).", "a reference gas, relaxed in RPBE in VASP, with its vibrations, 3 runs (2 atoms): 90 to 118 s each on 16 vCPUs (AMD EPYC).", "a reference gas, relaxed in r²SCAN+rVV10 in VASP, with its vibrations, 3 runs (2 atoms): 550 to 918 s each on 16 vCPUs (AMD EPYC).", "single points in r²SCAN and r²SCAN+rVV10 in VASP, with Bader charges by critic2, and r²SCAN's levels on the fine mesh, 10 runs (124 to 126 atoms): 1,997 to 10,440 s each on 32 vCPUs (AMD EPYC, Intel Xeon).", "a PBEsol single point in VASP, on the coarse mesh, 10 runs (124 to 126 atoms): 639 to 975 s each on 16 vCPUs (AMD EPYC, Intel Xeon).", "a RPBE single point in VASP, on the coarse mesh, 10 runs (124 to 126 atoms): 545 to 1,156 s each on 16 vCPUs (AMD EPYC, Intel Xeon).", "a search for forms and paths with the learned potential PET-MAD-S 1.6, which only proposes structures (126 atoms): 1,111 s on 8 vCPUs (AMD EPYC).", "a search for forms and paths with the learned potential PET-OMat-S 1.0, which only proposes structures (126 atoms): 1,126 s on 8 vCPUs (AMD EPYC).", "the choice of the next runs, with any further paths from the learned potential PET-MAD-S 1.6, 5 runs: 1 to 3 s each on 4 vCPUs (AMD EPYC, Intel Xeon).", "a r²SCAN single point in VASP, to screen a proposed structure, 33 runs (124 to 126 atoms): 475 to 1,940 s each on 16 vCPUs (AMD EPYC, Intel Xeon).", "a r²SCAN relaxation in VASP, with the guest's force constants, 6 runs (125 to 126 atoms): 1,772 to 5,421 s each on 32 vCPUs (AMD EPYC, Intel Xeon).", "a r²SCAN search for a saddle in VASP, with the guest's force constants and a descent to its ends, 5 runs (126 atoms): 1,374 to 5,706 s each on 32 vCPUs (AMD EPYC, Intel Xeon).", "PBEsol single points in VASP, with and without spin, 4 runs (125 to 126 atoms): 1,219 to 1,983 s each on 16 vCPUs (AMD EPYC).", "a search for single sites' forms with the learned potential PET-MAD-S 1.6, which only proposes structures, 2 runs (124 atoms): 373 to 546 s each on 4 vCPUs (AMD EPYC).", "a search for single sites' forms with the learned potential PET-OMat-S 1.0, which only proposes structures, 2 runs (124 atoms): 271 to 340 s each on 4 vCPUs (AMD EPYC).", "a r²SCAN relaxation in VASP, 3 runs (124 atoms): 877 to 1,024 s each on 32 vCPUs (AMD EPYC).", "a search for the guest's forms at a vacancy with the learned potential PET-MAD-S 1.6, which only proposes structures, 4 runs (125 atoms): 185 to 301 s each on 8 vCPUs (AMD EPYC, Intel Xeon).", "a search for the guest's forms at a vacancy with the learned potential PET-OMat-S 1.0, which only proposes structures, 2 runs (125 atoms): 179 to 198 s each on 8 vCPUs (AMD EPYC)."]}